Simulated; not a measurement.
{"formula": "TlScTe2", "space_group": "P6_3/mmc", "property": "orbital make-up of the electronic states", "method": {"name": "r²SCAN+rVV10, with Löwdin's projections of the states", "program": "our DFT code", "known_error": "In our tests on 61 crystals, our DFT code and VASP agreed within 0.05 eV on a centre and 1 point on a share nine times in ten, but another choice of orbitals often changes a share by 10 to 60% of itself, and typically moves a centre by 0.1 eV, or by 0.3 for an early metal's d and 0.7 for a metal's p."}, "notes": ["Our DFT code projects the states on free atoms' orbitals, made orthogonal by Löwdin's method, and our own script averages over energy, so counts and shares are approximate.", "A shell's centre is the mean energy of the middle 80% of its filled states, over all its element's atoms, and its marks are the means around their 10% and 90% points. Its count includes its share of the bonds, so a formally empty shell has one too.", "Energies are from the valence-band top, and states are counted down to −17 eV. A shell may have gaps between its marks, so its centre is a mean and needn't be a level. Weight in a distant band can pull a mark far out, and the centre too.", "The shares of the highest filled and the lowest empty state are means over any states that are degenerate with them. Those within 0.3 eV can differ, since a flatter band nearby can outweigh that state.", "The rest of the states lies in shells that aren't named, such as most elements' outer s, or in no orbital, as between the atoms. Most metals' empty p shells aren't projected on, so their neighbours' counts and shares take in part of that weight.", "The d shell of Sc is wide enough to take in part of the neighbours' states, so its weight in the filled states can be too high.", "These states are calculated without spin–orbit coupling, which would split Te 5p and Tl 6p, and could mix or swap the make-up of the band edges.", "The remaining notes are on the crystal's structure and ground state.", "The ground state's two gaps alone don't show whether spin–orbit coupling has inverted the bands.", "With spin–orbit coupling a gap in r²SCAN+rVV10 is usually too narrow, unless the bands are inverted, so it needn't be nearer the real one than the gap without."], "caution": "The crystal's structure or ground state is in some doubt; see the notes after the results.", "values": {"filled_shells": {"Tl 6s": {"electrons_per_atom": 1.9, "centre_eV": -5.82, "lower_mark_eV": -7.2, "upper_mark_eV": -2.2}, "Tl 6p": {"electrons_per_atom": 1.0, "centre_eV": null, "lower_mark_eV": null, "upper_mark_eV": -2.3}, "Sc 3d": {"electrons_per_atom": 1.7, "centre_eV": -2.91, "lower_mark_eV": null, "upper_mark_eV": -1.9}, "Te 5s": {"electrons_per_atom": 1.7, "centre_eV": -11.54, "lower_mark_eV": -12.4, "upper_mark_eV": -10.0}, "Te 5p": {"electrons_per_atom": 4.6, "centre_eV": -3.01, "lower_mark_eV": -5.0, "upper_mark_eV": -1.7}}, "shares_within_0.3_eV_of_the_valence_band_top_percent": {"Te 5p": 73, "Tl 6s": 21, "Sc 3d": 3, "Tl 6p": 1, "Te 5s": 1, "the rest": 1}, "shares_within_0.3_eV_of_the_conduction_band_bottom_percent": {"Sc 3d": 79, "Tl 6p": 8, "Te 5p": 5, "the rest": 8}, "shares_of_the_highest_filled_state_percent": {"Te 5p": 77, "Tl 6s": 22, "the rest": 1}, "shares_of_the_lowest_empty_state_percent": {"Sc 3d": 83, "Tl 6p": 3, "Te 5p": 3, "the rest": 10}}, "structure": {"cell": {"a": 4.204, "c": 16.247}, "sites": [["Tl", "2c", "1/3", "2/3", 0.25], ["Sc", "2a", 0, 0, 0], ["Te", "4f", "1/3", "2/3", 0.602]], "relaxed_in": "r²SCAN+rVV10", "starting_structure": "a guess, made by putting other elements into another crystal's structure, and relaxing or resizing it with learned potentials"}, "ground_state": {"method": "r²SCAN+rVV10", "program": "our DFT code", "energy_above_hull_meV_per_atom": 0, "magnetic_order": "none"}, "notes_on_the_results": {"notes": ["Part of Tl 6p lies far down, among the s bands, which pull its lower mark down to −11.7 eV, and can pull its centre too, which comes out at −5.29 eV, so neither is given as a value.", "Part of Sc 3d lies far down, among the s bands, which pull its lower mark down to −7.5 eV, so that isn't given as a value.", "The remaining notes are on the crystal's structure and ground state.", "In r²SCAN+rVV10, a gap as narrow as this crystal's is often half the real one, or less."]}, "run_times": {"this_property": ["Our DFT code, r²SCAN+rVV10 single point with density of states (8 atoms, 192 k-points, 900-point k-mesh for the density of states): 22 s on 16 vCPUs (Intel Xeon)."]}}